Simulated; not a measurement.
{"material": "P6₂22 NbSi₂(10-10) on R-3m CdCl₂(0001)", "family": "metals on semiconductors and insulators", "design": {"substrate": "CdCl2", "film": "NbSi2", "fit": 1}, "method": "One abrupt interface between two stoichiometric slabs in vacuum, at 0 K, with the film strained to the substrate. Indices are on the axes of each space group's standard setting. Each crystal was relaxed beforehand in r²SCAN+rVV10 in VASP. The learned potential PET-MAD ranked its faces and endings, and with D3 chose the arrangement, and but for magnetic metals and some other magnets set the film's thinning and inner displacements and each slab's far face, which DFT holds as they are. r²SCAN+rVV10 in our DFT code (PAW, 480 eV, dipole correction) relaxed up to 6 Å on each side of the interface, and the same atoms of each slab alone, for up to three pairs of endings. The values are those of the pair with the highest work of separation less the cost of its two cuts, which is the potential's less what the bare slabs gain in DFT. Band edges are those of the unstrained bulk crystals in HSE06, plus any spin–orbit shift from r²SCAN in VASP, lined up by the atoms' potentials in each slab's middle, and followed to the interface along any field there.", "check_against_measurements": {"summary": "The barriers were compared with published measurements on 249 pairs, whatever face was measured and with a pair's two barriers related by its measured gap, and were 0.45 eV off for electrons and 0.53 for holes (root mean square), with the largest misses on wide gaps. Their differences between two substrates under one metal beat predicting none, though for electrons only narrowly without the gaps of over 5 eV, but those between two metals on one substrate didn't: they were 0.44 eV off against 0.38, though 70% of those measured at 0.2 eV or more had the right sign. The works were compared with those of 62 pairs, mostly from liquid drops on ceramics or glass and then raised by 28% (the median by which the solid metals' calculated surface energies exceed their liquids' measured surface tensions), and were 0.76 J/m² too high on average, most of all on nitrides, SiC and diamond, and their differences were worse than predicting none (1.04 against 0.54 J/m²). The dipole is unchecked. Where two metals' barriers were calculated to differ by 0.65 eV or more, the measured difference was typically a third of that, so a ranking of metals is the calculation's, and may not hold in real contacts. The 25 electron barriers that were calculated at 0.6 eV or less, with 1.5 eV or more for holes, were 0.5 eV too low on average. About a fifth of the library was added after this comparison: most of its magnets, ordered alloys and semimetals, every crystal of over 24 atoms, and those with Pr, Nd or a noble gas. Eleven electron barriers with those metals, seven of them Cr's, were then 0.77 eV off, or 0.43 without Cr on BN, which was 2.2 eV too low. Three more were stopped unfinished.", "properties": {"electron barrier": {"bar": "missed, with an error in a change of substrate of 0.63 eV, against a bar of 0.40 and 1.31 for predicting no change", "least_change_taken_as_resolved": "0.65 eV"}, "hole barrier": {"bar": "missed, with an error in a change of substrate of 0.80 eV, against a bar of 0.40 and 1.71 for predicting no change", "least_change_taken_as_resolved": "0.8 eV"}}, "failed": {"a barrier's change between two metals on one substrate": "an error of 0.44 eV, against a bar of 0.40 and 0.38 for predicting no change", "work of separation": "an error in a change of 1.04 J/m², against a bar of 0.45 and 0.54 for predicting no change"}}, "known_limit": "Against measurements of liquid metals on crystals with a gap, this method's works of separation did worse than predicting no change. They are those of ideal, clean faces, and can be many times the measured ones, above all on diamond, SiC and nitrides. Our DFT code often warns that a k-mesh, which is shifted off Γ, lacks the crystal's symmetry. For 107 bulk crystals with that warning, the HSE06 gaps were within 0.1 eV of VASP's. Its effect on the slabs is untested.", "warnings": ["Nothing tests how far the two crystals would react in time, or whether this interface could be grown. Other faces, endings or oxygen contents can give very different values."], "caution": "Some of these results are doubtful; see the notes after them.", "substrate": {"formula": "CdCl2", "space_group": "R-3m", "lattice_lengths_A": [3.84, 3.84, 17.376], "face": "(0001)", "cells_in_the_ending": 1, "outer_planes_before_relaxing": "Cl, Cd at 1.4 Å, Cl at 2.9 Å", "on_the_relaxed_bare_face": "each element's outermost atom lies at a depth of 0.0 Å for Cl and 1.4 Å for Cd", "hse06_gap_eV": 4.86, "r2scan_rvv10_gap_without_spin_orbit_coupling_eV": 4.06, "spin_orbit_coupling_included": true, "bare_ionisation_energy_eV": 8.77, "bare_electron_affinity_eV": 3.91}, "film": {"formula": "NbSi2", "space_group": "P6_222", "lattice_lengths_A": [4.785, 4.785, 6.576], "face": "(10-10)", "cells_in_the_ending": 1, "outer_planes_before_relaxing": "Nb, Si₂ at 0.7 Å, Si at 1.3 Å, Nb₂ at 2.1 Å", "on_the_relaxed_bare_face": "each element's outermost atom lies at a depth of 0.0 Å for Nb and 0.5 Å for Si", "note": "The lattice lengths are the unstrained crystal's, and the bare levels the strained film's.", "bare_work_function_eV": 3.63}, "fit": "4 cells of NbSi₂(10-10) on 10 of CdCl₂(0001), with [0001] along [10-10], in 127.7 Å² and 228 atoms; the film is strained by +1.1% and +0.3% in the plane and −0.1% along its normal", "values": {"electron_barrier_eV": 0.28, "hole_barrier_eV": 4.58, "work_of_separation_J_per_m2": 0.66, "shortest_distance_across_A": 2.59, "interface_dipole_eV": -0.56}, "standard_errors": {"electron_barrier_eV": 0.2, "hole_barrier_eV": 0.2, "interface_dipole_eV": 0.2}, "definitions": {"electron_barrier_eV": "The substrate's conduction edge less the Fermi level.", "hole_barrier_eV": "The Fermi level less the substrate's valence edge.", "work_of_separation_J_per_m2": "The energy to part the interface into two relaxed slabs, with the film still strained.", "shortest_distance_across_A": "The shortest distance between an atom of the substrate and one of the film.", "interface_dipole_eV": "How far joining raises the film's levels against the substrate's, from where a common vacuum level puts them.", "standard_errors": "Rough allowances for tied endings, a field in a slab, charge in r²SCAN's bands or a semimetal's gap on the k-mesh. They aren't statistical, and leave out the method's own error."}, "search": ["the learned potential PET-MAD, with D3's dispersion, relaxed 30 placings of 3 pairs of endings, and has a work of separation of 0.90 J/m² for this one", "CdCl₂ ends, before relaxing and in one cell of its face, in Cl, Cd at 1.4 Å, Cl at 2.9 Å", "NbSi₂ ends, before relaxing and in one cell of its face, in Nb, Si₂ at 0.7 Å, Si at 1.3 Å, Nb₂ at 2.1 Å", "NbSi₂ is chiral, and the search may have laid it in either hand"], "other_endings": ["in the same DFT with NbSi₂ ending in Si₂, Si at 0.7 Å, Nb₂ at 1.4 Å, Si at 2.2 Å, which ranks 0.42 J/m² behind: electron barrier 0.22 eV, hole barrier 4.64 eV, dipole +0.29 eV and work of separation 0.24 J/m², with a bare work function of 4.42 eV for NbSi₂ and Si–Cl nearest across (its joined cell's furthest atom, of Si, moved 0.47 Å; less sure, for charge in r²SCAN's own bands)", "in the same DFT with NbSi₂ ending in Si₂, Nb at 0.7 Å, Si₂ at 1.3 Å, Si at 2.0 Å, which ranks 0.71 J/m² behind: electron barrier 0.59 eV, hole barrier 4.28 eV, dipole +0.28 eV and work of separation 0.22 J/m², with a bare work function of 4.78 eV for NbSi₂ and Si–Cl nearest across (its joined cell's furthest atom, of Si, moved 0.97 Å)"], "bonding": "shortest distance across 2.59 Å (Nb–Cl, the film's atom first); contacts within 1.17 times their covalent radii and 0.7 Å of both atoms' shortest: Nb–Cl 4.7 per nm² at 2.59–2.94 Å, Si–Cd 0.8 per nm² at 2.75 Å, Nb–Cd 0.8 per nm² at 2.95 Å", "structure": {"cell_A": [[0.0, 6.651, 0.0], [-19.201, 0.0, 0.0], [0.0, 0.0, 48.0]], "symbols": "Cl Cd Cl Cl Cd Cl Cl Cd Cl Cl Cd Cl Cl Cd Cl Cl Cd Cl Cl Cd Cl Cl Cd Cl Cl Cd Cl Cl Cd Cl Cl Cd Cl Cl Cd Cl Cl Cd Cl Cl Cd Cl Cl Cd Cl Cl Cd Cl Cl Cd Cl Cl Cd Cl Cl Cd Cl Cl Cd Cl Cl Cd Cl Cl Cd Cl Cl Cd Cl Cl Cd Cl Cl Cd Cl Cl Cd Cl Cl Cd Cl Cl Cd Cl Cl Cd Cl Cl Cd Cl Cl Cd Cl Cl Cd Cl Cl Cd Cl Cl Cd Cl Cl Cd Cl Cl Cd Cl Cl Cd Cl Cl Cd Cl Cl Cd Cl Cl Cd Cl Si Si Si Nb Nb Si Si Si Nb Si Si Si Nb Nb Si Si Si Nb Si Si Si Nb Nb Si Si Si Nb Si Si Si Nb Nb Si Si Si Nb Si Si Si Nb Nb Si Si Si Nb Si Si Si Nb Nb Si Si Si Nb Si Si Si Nb Nb Si Si Si Nb Si Si Si Nb Nb Si Si Si Nb Si Si Si Nb Nb Si Si Si Nb Si Si Si Nb Nb Si Si Si Nb Si Si Si Nb Nb Si Si Si Nb Si Si Si Nb Nb Si Si Si Nb", "substrate_atoms": 120, "positions_from_the_learned_potential_A": [[-13.44, 1.11, 7.05], [-13.44, 3.32, 8.49], [-15.36, 2.22, 9.93], [-13.44, 3.33, 12.89], [-15.36, 2.22, 14.33], [-13.44, 1.11, 15.77], [-15.36, 2.22, 18.68], [-13.44, 1.11, 20.12], [-13.44, 3.33, 21.56], [-13.41, 1.03, 24.41], [-15.34, 6.59, 25.84], [-15.09, 2.21, 27.32], [-15.36, 4.43, 7.05], [-15.36, 6.65, 8.49], [-17.28, 5.54, 9.93], [-15.36, 6.65, 12.89], [-17.28, 5.54, 14.33], [-15.36, 4.43, 15.77], [-17.28, 5.54, 18.68], [-15.36, 4.43, 20.12], [-15.36, 6.65, 21.56], [-15.43, 4.4, 24.37], [-17.33, 3.43, 25.89], [-17.09, 5.53, 27.38], [-9.6, 1.11, 7.05], [-9.6, 3.32, 8.49], [-11.52, 2.22, 9.93], [-9.6, 3.33, 12.89], [-11.52, 2.22, 14.33], [-9.6, 1.11, 15.77], [-11.52, 2.22, 18.68], [-9.6, 1.11, 20.12], [-9.6, 3.33, 21.56], [-9.56, 1.05, 24.45], [-11.47, 6.49, 25.74], [-11.5, 2.03, 27.3], [-11.52, 4.43, 7.05], [-11.52, 6.65, 8.49], [-13.44, 5.54, 9.93], [-11.52, 6.65, 12.89], [-13.44, 5.54, 14.33], [-11.52, 4.43, 15.77], [-13.44, 5.54, 18.68], [-11.52, 4.43, 20.12], [-11.52, 6.65, 21.56], [-11.41, 4.29, 24.32], [-13.42, 3.33, 25.54], [-13.35, 5.4, 27.16], [-5.76, 1.11, 7.05], [-5.76, 3.32, 8.49], [-7.68, 2.22, 9.93], [-5.76, 3.33, 12.89], [-7.68, 2.22, 14.33], [-5.76, 1.11, 15.77], [-7.68, 2.22, 18.68], [-5.76, 1.11, 20.12], [-5.76, 3.33, 21.56], [-5.87, 1.17, 24.43], [-7.67, 6.61, 25.91], [-7.92, 1.97, 27.59], [-7.68, 4.43, 7.05], [-7.68, 6.65, 8.49], [-9.6, 5.54, 9.93], [-7.68, 6.65, 12.89], [-9.6, 5.54, 14.33], [-7.68, 4.43, 15.77], [-9.6, 5.54, 18.68], [-7.68, 4.43, 20.12], [-7.68, 6.65, 21.56], [-7.71, 4.42, 24.39], [-9.51, 3.23, 25.81], [-9.62, 5.35, 27.25], [-1.92, 1.11, 7.05], [-1.92, 3.32, 8.49], [-3.84, 2.22, 9.93], [-1.92, 3.33, 12.89], [-3.84, 2.22, 14.33], [-1.92, 1.11, 15.77], [-3.84, 2.22, 18.68], [-1.92, 1.11, 20.12], [-1.92, 3.33, 21.56], [-1.93, 1.35, 24.61], [-3.84, 0.22, 25.79], [-4.62, 2.27, 27.56], [-3.84, 4.43, 7.05], [-3.84, 6.65, 8.49], [-5.76, 5.54, 9.93], [-3.84, 6.65, 12.89], [-5.76, 5.54, 14.33], [-3.84, 4.43, 15.77], [-5.76, 5.54, 18.68], [-3.84, 4.43, 20.12], [-3.84, 6.65, 21.56], [-3.57, 4.58, 24.72], [-5.63, 3.49, 25.52], [-5.78, 5.54, 27.23], [-17.28, 1.11, 7.05], [-17.28, 3.32, 8.49], [-0.0, 2.22, 9.93], [-17.28, 3.33, 12.89], [-0.0, 2.22, 14.33], [-17.28, 1.11, 15.77], [-0.0, 2.22, 18.68], [-17.28, 1.11, 20.12], [-17.28, 3.33, 21.56], [-17.23, 1.2, 24.54], [-0.07, 0.21, 25.86], [-18.47, 1.94, 27.77], [-0.0, 4.43, 7.05], [-0.0, 6.65, 8.49], [-1.92, 5.54, 9.93], [-0.0, 6.65, 12.89], [-1.92, 5.54, 14.33], [-0.0, 4.43, 15.77], [-1.92, 5.54, 18.68], [-0.0, 4.43, 20.12], [-0.0, 6.65, 21.56], [-0.31, 4.46, 25.15], [-1.93, 3.88, 27.74], [-2.04, 0.06, 27.77], [-19.03, 6.54, 40.95], [-2.53, 3.84, 40.95], [-1.19, 1.86, 40.56], [-2.34, 6.28, 39.86], [-0.02, 4.08, 39.86], [-3.58, 1.86, 39.25], [-2.45, 4.11, 38.42], [-19.12, 6.26, 38.42], [-1.19, 1.86, 37.81], [-2.44, 6.31, 37.16], [-19.13, 4.05, 37.16], [-17.99, 1.86, 36.55], [-19.18, 6.29, 35.77], [-2.38, 4.07, 35.77], [-1.19, 1.85, 35.02], [-0.04, 4.07, 34.36], [-2.33, 6.29, 34.35], [-3.59, 1.85, 33.72], [-0.04, 6.28, 33.07], [-2.33, 4.06, 33.07], [-1.19, 1.84, 32.42], [-2.39, 6.28, 31.68], [-19.18, 4.05, 31.69], [-3.58, 1.83, 30.8], [-2.29, 3.94, 30.44], [-0.01, 6.31, 30.46], [-1.15, 1.77, 29.67], [-4.63, 6.54, 40.95], [-7.33, 3.84, 40.95], [-5.99, 1.86, 40.56], [-7.14, 6.28, 39.86], [-4.82, 4.08, 39.86], [-8.38, 1.86, 39.25], [-7.25, 4.11, 38.42], [-4.72, 6.26, 38.42], [-5.99, 1.86, 37.81], [-7.24, 6.31, 37.16], [-4.73, 4.05, 37.16], [-3.59, 1.86, 36.55], [-4.78, 6.29, 35.77], [-7.18, 4.07, 35.77], [-5.98, 1.86, 35.02], [-4.85, 4.07, 34.35], [-7.12, 6.29, 34.35], [-8.38, 1.86, 33.73], [-4.85, 6.29, 33.05], [-7.13, 4.07, 33.04], [-5.98, 1.86, 32.41], [-7.21, 6.32, 31.66], [-4.76, 4.05, 31.66], [-8.39, 1.87, 30.84], [-7.1, 4.03, 30.39], [-4.89, 6.37, 30.41], [-6.01, 1.88, 29.67], [-9.43, 6.54, 40.95], [-12.13, 3.84, 40.95], [-10.79, 1.86, 40.56], [-11.94, 6.28, 39.86], [-9.62, 4.08, 39.86], [-13.18, 1.86, 39.25], [-12.05, 4.11, 38.42], [-9.52, 6.26, 38.42], [-10.79, 1.86, 37.81], [-12.04, 6.31, 37.16], [-9.53, 4.05, 37.16], [-8.39, 1.86, 36.55], [-9.58, 6.29, 35.77], [-11.98, 4.07, 35.77], [-10.78, 1.86, 35.02], [-9.65, 4.08, 34.35], [-11.92, 6.29, 34.36], [-13.18, 1.86, 33.73], [-9.64, 6.3, 33.06], [-11.94, 4.08, 33.05], [-10.78, 1.87, 32.45], [-12.0, 6.33, 31.69], [-9.59, 4.07, 31.68], [-13.2, 1.86, 30.79], [-11.93, 4.06, 30.41], [-9.68, 6.4, 30.42], [-10.79, 1.92, 29.75], [-14.23, 6.54, 40.95], [-16.93, 3.84, 40.95], [-15.59, 1.86, 40.56], [-16.74, 6.28, 39.86], [-14.42, 4.08, 39.86], [-17.98, 1.86, 39.25], [-16.85, 4.11, 38.42], [-14.32, 6.26, 38.42], [-15.59, 1.86, 37.81], [-16.84, 6.31, 37.16], [-14.33, 4.05, 37.16], [-13.19, 1.86, 36.55], [-14.38, 6.29, 35.77], [-16.78, 4.07, 35.77], [-15.58, 1.86, 35.03], [-14.45, 4.08, 34.36], [-16.72, 6.29, 34.37], [-17.99, 1.85, 33.74], [-14.43, 6.29, 33.06], [-16.73, 4.07, 33.06], [-15.58, 1.86, 32.46], [-16.78, 6.31, 31.7], [-14.39, 4.06, 31.68], [-17.99, 1.85, 30.9], [-16.72, 4.01, 30.42], [-14.47, 6.34, 30.39], [-15.62, 1.84, 29.76]], "relaxed_positions_A": [[-13.44, 1.11, 7.05], [-13.44, 3.32, 8.49], [-15.36, 2.22, 9.93], [-13.44, 3.33, 12.89], [-15.36, 2.22, 14.33], [-13.44, 1.11, 15.77], [-15.36, 2.22, 18.68], [-13.44, 1.11, 20.12], [-13.44, 3.33, 21.56], [-13.41, 1.02, 24.41], [-15.35, 6.58, 25.83], [-15.17, 2.18, 27.28], [-15.36, 4.43, 7.05], [-15.36, 6.65, 8.49], [-17.28, 5.54, 9.93], [-15.36, 6.65, 12.89], [-17.28, 5.54, 14.33], [-15.36, 4.43, 15.77], [-17.28, 5.54, 18.68], [-15.36, 4.43, 20.12], [-15.36, 6.65, 21.56], [-15.41, 4.38, 24.38], [-17.36, 3.43, 25.9], [-17.11, 5.54, 27.37], [-9.6, 1.11, 7.05], [-9.6, 3.32, 8.49], [-11.52, 2.22, 9.93], [-9.6, 3.33, 12.89], [-11.52, 2.22, 14.33], [-9.6, 1.11, 15.77], [-11.52, 2.22, 18.68], [-9.6, 1.11, 20.12], [-9.6, 3.33, 21.56], [-9.59, 1.02, 24.41], [-11.48, 6.47, 25.78], [-11.49, 2.01, 27.28], [-11.52, 4.43, 7.05], [-11.52, 6.65, 8.49], [-13.44, 5.54, 9.93], [-11.52, 6.65, 12.89], [-13.44, 5.54, 14.33], [-11.52, 4.43, 15.77], [-13.44, 5.54, 18.68], [-11.52, 4.43, 20.12], [-11.52, 6.65, 21.56], [-11.45, 4.29, 24.32], [-13.41, 3.3, 25.66], [-13.37, 5.39, 27.21], [-5.76, 1.11, 7.05], [-5.76, 3.32, 8.49], [-7.68, 2.22, 9.93], [-5.76, 3.33, 12.89], [-7.68, 2.22, 14.33], [-5.76, 1.11, 15.77], [-7.68, 2.22, 18.68], [-5.76, 1.11, 20.12], [-5.76, 3.33, 21.56], [-5.85, 1.14, 24.38], [-7.67, 6.59, 25.87], [-7.85, 2.0, 27.43], [-7.68, 4.43, 7.05], [-7.68, 6.65, 8.49], [-9.6, 5.54, 9.93], [-7.68, 6.65, 12.89], [-9.6, 5.54, 14.33], [-7.68, 4.43, 15.77], [-9.6, 5.54, 18.68], [-7.68, 4.43, 20.12], [-7.68, 6.65, 21.56], [-7.7, 4.4, 24.35], [-9.52, 3.21, 25.79], [-9.6, 5.32, 27.23], [-1.92, 1.11, 7.05], [-1.92, 3.32, 8.49], [-3.84, 2.22, 9.93], [-1.92, 3.33, 12.89], [-3.84, 2.22, 14.33], [-1.92, 1.11, 15.77], [-3.84, 2.22, 18.68], [-1.92, 1.11, 20.12], [-1.92, 3.33, 21.56], [-1.94, 1.33, 24.6], [-3.84, 0.18, 25.82], [-4.58, 2.2, 27.54], [-3.84, 4.43, 7.05], [-3.84, 6.65, 8.49], [-5.76, 5.54, 9.93], [-3.84, 6.65, 12.89], [-5.76, 5.54, 14.33], [-3.84, 4.43, 15.77], [-5.76, 5.54, 18.68], [-3.84, 4.43, 20.12], [-3.84, 6.65, 21.56], [-3.63, 4.56, 24.65], [-5.65, 3.45, 25.58], [-5.79, 5.51, 27.22], [-17.28, 1.11, 7.05], [-17.28, 3.32, 8.49], [-0.0, 2.22, 9.93], [-17.28, 3.33, 12.89], [0.0, 2.22, 14.33], [-17.28, 1.11, 15.77], [0.0, 2.22, 18.68], [-17.28, 1.11, 20.12], [-17.28, 3.33, 21.56], [-17.25, 1.19, 24.52], [-0.08, 0.19, 25.9], [-18.54, 1.96, 27.72], [-0.0, 4.43, 7.05], [-0.0, 6.65, 8.49], [-1.92, 5.54, 9.93], [0.0, 6.65, 12.89], [-1.92, 5.54, 14.33], [0.0, 4.43, 15.77], [-1.92, 5.54, 18.68], [0.0, 4.43, 20.12], [0.0, 6.65, 21.56], [-0.31, 4.46, 25.08], [-2.0, 3.85, 27.79], [-2.03, -0.03, 27.76], [-19.03, 6.55, 41.0], [-2.52, 3.86, 41.0], [-1.18, 1.88, 40.62], [-2.34, 6.3, 39.92], [-0.02, 4.1, 39.92], [-3.58, 1.87, 39.3], [-2.44, 4.12, 38.48], [-19.11, 6.28, 38.48], [-1.18, 1.87, 37.86], [-2.43, 6.33, 37.22], [-19.12, 4.07, 37.22], [-17.98, 1.87, 36.6], [-19.18, 6.31, 35.82], [-2.38, 4.09, 35.83], [-1.18, 1.87, 35.09], [-0.03, 4.09, 34.41], [-2.33, 6.31, 34.4], [-3.58, 1.87, 33.73], [-0.05, 6.31, 33.11], [-2.3, 4.07, 33.12], [-1.18, 1.86, 32.45], [-2.42, 6.3, 31.7], [-19.14, 4.08, 31.7], [-3.59, 1.83, 30.83], [-2.28, 3.91, 30.52], [-0.03, 6.36, 30.53], [-1.14, 1.78, 29.72], [-4.63, 6.55, 41.0], [-7.33, 3.86, 41.0], [-5.98, 1.88, 40.62], [-7.14, 6.3, 39.92], [-4.82, 4.1, 39.92], [-8.38, 1.87, 39.3], [-7.24, 4.12, 38.48], [-4.71, 6.28, 38.48], [-5.98, 1.87, 37.86], [-7.23, 6.33, 37.22], [-4.72, 4.07, 37.22], [-3.58, 1.87, 36.6], [-4.78, 6.31, 35.82], [-7.18, 4.09, 35.83], [-5.98, 1.87, 35.08], [-4.84, 4.09, 34.4], [-7.13, 6.3, 34.4], [-8.38, 1.87, 33.75], [-4.86, 6.32, 33.08], [-7.11, 4.07, 33.08], [-5.99, 1.87, 32.44], [-7.23, 6.31, 31.69], [-4.73, 4.07, 31.69], [-8.39, 1.88, 30.9], [-7.07, 4.03, 30.39], [-4.91, 6.38, 30.41], [-6.01, 1.88, 29.72], [-9.43, 6.55, 41.0], [-12.13, 3.86, 41.0], [-10.78, 1.88, 40.62], [-11.94, 6.3, 39.92], [-9.62, 4.1, 39.92], [-13.18, 1.87, 39.3], [-12.04, 4.12, 38.48], [-9.51, 6.28, 38.48], [-10.78, 1.87, 37.86], [-12.03, 6.33, 37.22], [-9.52, 4.07, 37.22], [-8.38, 1.87, 36.6], [-9.58, 6.31, 35.82], [-11.98, 4.09, 35.83], [-10.78, 1.87, 35.09], [-9.63, 4.1, 34.4], [-11.92, 6.3, 34.4], [-13.18, 1.88, 33.77], [-9.66, 6.33, 33.09], [-11.91, 4.08, 33.09], [-10.78, 1.89, 32.49], [-12.0, 6.33, 31.69], [-9.55, 4.09, 31.7], [-13.19, 1.88, 30.89], [-11.89, 4.05, 30.4], [-9.68, 6.42, 30.4], [-10.81, 1.91, 29.8], [-14.23, 6.55, 41.0], [-16.93, 3.86, 41.0], [-15.58, 1.88, 40.62], [-16.74, 6.3, 39.92], [-14.42, 4.1, 39.92], [-17.98, 1.87, 39.3], [-16.84, 4.12, 38.48], [-14.31, 6.28, 38.48], [-15.58, 1.87, 37.86], [-16.83, 6.33, 37.22], [-14.32, 4.07, 37.22], [-13.18, 1.87, 36.6], [-14.38, 6.31, 35.82], [-16.78, 4.09, 35.83], [-15.58, 1.87, 35.1], [-14.43, 4.1, 34.4], [-16.72, 6.3, 34.4], [-17.98, 1.87, 33.76], [-14.44, 6.32, 33.09], [-16.7, 4.07, 33.1], [-15.57, 1.87, 32.5], [-16.79, 6.32, 31.72], [-14.36, 4.09, 31.7], [-17.97, 1.87, 30.95], [-16.69, 4.01, 30.41], [-14.47, 6.38, 30.39], [-15.58, 1.87, 29.82]], "largest_force_eV_per_A": 0.045}, "notes_on_the_results": {"warnings": ["The Fermi level has reached r²SCAN's own conduction band, whose carriers hold it back, so the barriers are less sure. The edges are read just behind the relaxed atoms.", "The joined cell has rearranged, moving an atom of Cd in CdCl₂ by 2.0 Å, and another search could end elsewhere."]}, "run_times": ["structure search with the learned potential PET-MAD and D3 (228 atoms): 417 s on 16 vCPUs (AMD EPYC).", "r²SCAN+rVV10 potentials and edges of a bulk crystal in our DFT code (3 atoms): 5 s on 16 vCPUs (AMD EPYC).", "HSE06 band edges of a bulk crystal in our DFT code (3 atoms): 5 s on 16 vCPUs (AMD EPYC).", "r²SCAN+rVV10 relaxation of a slab in our DFT code, 3 runs (228 atoms): 672 to 1,217 s each on 60 vCPUs (AMD EPYC, Intel Xeon).", "r²SCAN+rVV10 single point of a slab in our DFT code, 3 runs (228 atoms): 240 to 449 s each on 60 vCPUs (AMD EPYC, Intel Xeon).", "r²SCAN+rVV10 relaxation of a slab in our DFT code, 4 runs (108 to 120 atoms): 121 to 298 s each on 16 vCPUs (AMD EPYC, Intel Xeon).", "r²SCAN+rVV10 single point of a slab in our DFT code, 4 runs (108 to 120 atoms): 61 to 141 s each on 16 vCPUs (AMD EPYC, Intel Xeon)."]}